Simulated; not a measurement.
{"formula": "Mg4Pd5Sn4", "space_group": "R3m", "property": "Bader charges", "method": {"name": "r²SCAN, with Bader's analysis of the density", "program": "our DFT code", "known_error": "In our tests on over 100 crystals, our DFT code's and VASP's mean charges of an element differed by 0.01 e in the median, and by about 0.3 e at most, in perchlorates, where our DFT code's match a calculation with all the electrons."}, "notes": ["Sites are numbered by element in the order of the structure's list, and are given only where an element's atoms differ by 0.05 e or more.", "A Bader charge is not an oxidation state: in a salt it's usually smaller, and in an alloy it also counts how the atoms share the space.", "Our own script averages the atoms' charges, and gives any maximum of the density on a bond between two like atoms of a non-metal or metalloid to those atoms.", "Electrons between the atoms, as in an electride, count as an atom's unless the density has a maximum there.", "The values leave out spin–orbit coupling."], "structure": {"cell": {"a": 4.484, "c": 43.823}, "sites": [["Mg", "3a", 0, 0, 0], ["Mg", "3a", 0, 0, 0.2451], ["Mg", "3a", 0, 0, 0.4975], ["Mg", "3a", 0, 0, 0.7478], ["Pd", "3a", 0, 0, 0.0607], ["Pd", "3a", 0, 0, 0.3095], ["Pd", "3a", 0, 0, 0.5614], ["Pd", "3a", 0, 0, 0.81], ["Pd", "3a", 0, 0, 0.935], ["Sn", "3a", 0, 0, 0.1226], ["Sn", "3a", 0, 0, 0.373], ["Sn", "3a", 0, 0, 0.6245], ["Sn", "3a", 0, 0, 0.8713]], "relaxed_in": "r²SCAN", "starting_structure": "a guess, made by putting other elements into another crystal's structure, and relaxing or resizing it with learned potentials"}, "values": {"mean_charges_e": {"Mg": 1.59, "Pd": -1.31, "Sn": 0.05}, "charges_of_unlike_sites_e": {"Pd1": -1.57, "Pd2": -1.23, "Pd3": -1.33, "Pd4": -1.52, "Pd5": -0.9, "Sn1": -0.05, "Sn2": -0.08, "Sn3": 0.3, "Sn4": 0.01}, "mean_basin_volumes_Å3": {"Mg": 6.3, "Pd": 25.1, "Sn": 25.8}}, "ground_state": {"method": "r²SCAN", "program": "our DFT code", "energy_above_hull_meV_per_atom": 1, "magnetic_order": "none"}, "run_times": {"this_property": ["Our DFT code, r²SCAN single point with Bader charges (13 atoms, 432 k-points): 52 s on 4 vCPUs (AMD EPYC)."]}}